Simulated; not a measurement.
{"material": "Fm-3m Au(110) on P4mm PbTiO₃(100)", "family": "metals on semiconductors and insulators", "design": {"substrate": "PbTiO3", "film": "Au", "fit": 1}, "method": "One abrupt interface between two stoichiometric slabs in vacuum, at 0 K, with the film strained to the substrate. Indices are on the axes of each space group's standard setting. Each crystal was relaxed beforehand in r²SCAN+rVV10 in VASP. The learned potential PET-MAD ranked its faces and endings, and with D3 chose the arrangement, and but for magnetic metals and some other magnets set the film's thinning and inner displacements and each slab's far face, which DFT holds as they are. r²SCAN+rVV10 in our DFT code (PAW, 480 eV, dipole correction) relaxed up to 6 Å on each side of the interface, and the same atoms of each slab alone, for up to three pairs of endings. The values are those of the pair with the highest work of separation less the cost of its two cuts, which is the potential's less what the bare slabs gain in DFT. Band edges are those of the unstrained bulk crystals in HSE06, plus any spin–orbit shift from r²SCAN in VASP, lined up by the atoms' potentials in each slab's middle, and followed to the interface along any field there.", "check_against_measurements": {"summary": "The barriers were compared with published measurements on 249 pairs, whatever face was measured and with a pair's two barriers related by its measured gap, and were 0.45 eV off for electrons and 0.53 for holes (root mean square), with the largest misses on wide gaps. Their differences between two substrates under one metal beat predicting none, though for electrons only narrowly without the gaps of over 5 eV, but those between two metals on one substrate didn't: they were 0.44 eV off against 0.38, though 70% of those measured at 0.2 eV or more had the right sign. The works were compared with those of 62 pairs, mostly from liquid drops on ceramics or glass and then raised by 28% (the median by which the solid metals' calculated surface energies exceed their liquids' measured surface tensions), and were 0.76 J/m² too high on average, most of all on nitrides, SiC and diamond, and their differences were worse than predicting none (1.04 against 0.54 J/m²). The dipole is unchecked. Where two metals' barriers were calculated to differ by 0.65 eV or more, the measured difference was typically a third of that, so a ranking of metals is the calculation's, and may not hold in real contacts. The 25 electron barriers that were calculated at 0.6 eV or less, with 1.5 eV or more for holes, were 0.5 eV too low on average. About a fifth of the library was added after this comparison: most of its magnets, ordered alloys and semimetals, every crystal of over 24 atoms, and those with Pr, Nd or a noble gas. Eleven electron barriers with those metals, seven of them Cr's, were then 0.77 eV off, or 0.43 without Cr on BN, which was 2.2 eV too low. Three more were stopped unfinished.", "properties": {"electron barrier": {"bar": "missed, with an error in a change of substrate of 0.63 eV, against a bar of 0.40 and 1.31 for predicting no change", "least_change_taken_as_resolved": "0.65 eV"}, "hole barrier": {"bar": "missed, with an error in a change of substrate of 0.80 eV, against a bar of 0.40 and 1.71 for predicting no change", "least_change_taken_as_resolved": "0.8 eV"}}, "failed": {"a barrier's change between two metals on one substrate": "an error of 0.44 eV, against a bar of 0.40 and 0.38 for predicting no change", "work of separation": "an error in a change of 1.04 J/m², against a bar of 0.45 and 0.54 for predicting no change"}}, "known_limit": "Against measurements of liquid metals on crystals with a gap, this method's works of separation did worse than predicting no change. They are those of ideal, clean faces, and can be many times the measured ones, above all on diamond, SiC and nitrides.", "warnings": ["Nothing tests how far the two crystals would react in time, or whether this interface could be grown. Other faces, endings or oxygen contents can give very different values."], "substrate": {"formula": "PbTiO3", "space_group": "P4mm", "lattice_lengths_A": [3.895, 3.895, 4.133], "face": "(100)", "cells_in_the_ending": 1, "outer_planes_before_relaxing": "PbO, TiO₂ at 1.9 Å", "on_the_relaxed_bare_face": "each element's outermost atom lies at a depth of 0.0 Å for O, 0.0 Å for Pb and 1.8 Å for Ti", "hse06_gap_eV": 2.86, "r2scan_rvv10_gap_without_spin_orbit_coupling_eV": 2.0, "spin_orbit_coupling_included": true, "bare_ionisation_energy_eV": 5.13, "bare_electron_affinity_eV": 2.27}, "film": {"formula": "Au", "space_group": "Fm-3m", "lattice_lengths_A": [4.112, 4.112, 4.112], "face": "(110)", "cells_in_the_ending": 1, "outer_planes_before_relaxing": "Au, Au at 1.5 Å, Au at 2.9 Å", "note": "The lattice lengths are the unstrained crystal's, and the bare levels the strained film's.", "bare_work_function_eV": 5.04}, "fit": "4 cells of Au(110) on 3 of PbTiO₃(100), with [001] along [001], in 48.3 Å² and 107 atoms; the film is strained by +0.5% and +0.5% in the plane and −0.6% along its normal", "values": {"electron_barrier_eV": 1.23, "hole_barrier_eV": 1.63, "work_of_separation_J_per_m2": 0.98, "shortest_distance_across_A": 2.32, "interface_dipole_eV": 1.53}, "standard_errors": {"work_of_separation_J_per_m2": 0.01, "electron_barrier_eV": 0.13, "hole_barrier_eV": 0.13, "interface_dipole_eV": 0.37, "shortest_distance_across_A": 0.03}, "definitions": {"electron_barrier_eV": "The substrate's conduction edge less the Fermi level.", "hole_barrier_eV": "The Fermi level less the substrate's valence edge.", "work_of_separation_J_per_m2": "The energy to part the interface into two relaxed slabs, with the film still strained.", "shortest_distance_across_A": "The shortest distance between an atom of the substrate and one of the film.", "interface_dipole_eV": "How far joining raises the film's levels against the substrate's, from where a common vacuum level puts them.", "standard_errors": "Rough allowances for tied endings, a field in a slab, charge in r²SCAN's bands or a semimetal's gap on the k-mesh. They aren't statistical, and leave out the method's own error."}, "search": ["the learned potential PET-MAD, with D3's dispersion, relaxed 32 placings of 2 pairs of endings, and has a work of separation of 0.96 J/m² for this one", "PbTiO₃ ends, before relaxing and in one cell of its face, in PbO, TiO₂ at 1.9 Å"], "other_endings": ["in the same DFT with PbTiO₃ ending in TiO₂, PbO at 1.9 Å, which ranks 0.02 J/m² behind: electron barrier 0.98 eV, hole barrier 1.88 eV, dipole +0.80 eV and work of separation 0.95 J/m², with a bare ionisation energy of 6.12 eV for PbTiO₃ and Au–O nearest across (its joined cell's furthest atom, of Au, moved 0.19 Å)", "another pair of endings ties with the first, in this ranking or in the potential's alone, so its values could have come first"], "bonding": "shortest distance across 2.32 Å (Au–O, the film's atom first); contacts within 1.17 times their covalent radii and 0.7 Å of both atoms' shortest: Au–O 4.1 per nm² at 2.32–2.33 Å, Au–Pb 8.3 per nm² at 3.10–3.15 Å", "structure": {"cell_A": [[0.0, 4.133, 0.0], [-11.686, 0.0, 0.0], [0.0, 0.0, 43.2]], "symbols": "Ti O O Pb O Ti O O Pb O Ti O O Pb O Ti O O Pb O Ti O O Pb O Ti O O Pb O Ti O O Pb O Ti O O Pb O Ti O O Pb O Ti O O Pb O Ti O O Pb O Ti O O Pb O Ti O O Pb O Ti O O Pb O Ti O O Pb O Au Au Au Au Au Au Au Au Au Au Au Au Au Au Au Au Au Au Au Au Au Au Au Au Au Au Au Au Au Au Au Au", "substrate_atoms": 75, "positions_from_the_learned_potential_A": [[-5.85, 2.24, 6.89], [-5.84, 0.47, 6.81], [-7.79, 2.51, 6.7], [-7.79, 0.08, 8.56], [-5.84, 2.51, 8.7], [-5.85, 2.23, 10.69], [-5.84, 0.46, 10.67], [-7.79, 2.55, 10.66], [-7.79, 0.02, 12.6], [-5.84, 2.54, 12.6], [-5.84, 2.23, 14.55], [-5.84, 0.44, 14.55], [-7.79, 2.54, 14.55], [-7.79, 0.02, 16.49], [-5.84, 2.54, 16.49], [-5.84, 2.23, 18.44], [-5.84, 0.44, 18.44], [-7.79, 2.54, 18.44], [-7.79, 4.12, 20.38], [-5.84, 2.55, 20.37], [-5.84, 2.2, 22.35], [-5.86, 0.43, 22.35], [-7.79, 2.55, 22.32], [-7.78, 4.06, 24.23], [-5.87, 2.58, 24.24], [-1.95, 2.24, 6.89], [-1.95, 0.47, 6.81], [-3.89, 2.51, 6.7], [-3.9, 0.08, 8.56], [-1.95, 2.51, 8.7], [-1.95, 2.23, 10.69], [-1.95, 0.46, 10.67], [-3.89, 2.55, 10.66], [-3.9, 0.02, 12.6], [-1.95, 2.54, 12.6], [-1.95, 2.23, 14.55], [-1.95, 0.44, 14.55], [-3.9, 2.54, 14.55], [-3.9, 0.02, 16.49], [-1.95, 2.54, 16.49], [-1.95, 2.23, 18.44], [-1.95, 0.44, 18.44], [-3.9, 2.54, 18.44], [-3.88, 4.12, 20.39], [-1.95, 2.56, 20.37], [-1.94, 2.2, 22.36], [-1.95, 0.43, 22.33], [-3.9, 2.55, 22.34], [-3.89, 3.98, 24.31], [-1.95, 2.57, 24.21], [-9.74, 2.24, 6.89], [-9.74, 0.47, 6.81], [-11.68, 2.51, 6.7], [-0.0, 0.08, 8.56], [-9.74, 2.51, 8.7], [-9.74, 2.23, 10.69], [-9.74, 0.46, 10.67], [-11.68, 2.55, 10.66], [0.0, 0.02, 12.6], [-9.74, 2.54, 12.6], [-9.74, 2.23, 14.55], [-9.74, 0.44, 14.55], [0.0, 2.54, 14.55], [0.0, 0.02, 16.49], [-9.74, 2.54, 16.49], [-9.74, 2.23, 18.44], [-9.74, 0.44, 18.44], [0.0, 2.54, 18.44], [-0.0, 4.12, 20.4], [-9.74, 2.55, 20.37], [-9.73, 2.2, 22.35], [-9.72, 0.43, 22.35], [-11.68, 2.55, 22.34], [-0.01, 3.97, 24.31], [-9.71, 2.57, 24.25], [-7.77, 4.06, 36.5], [-6.31, 1.99, 35.26], [-7.77, 4.06, 33.68], [-6.31, 2.0, 32.28], [-7.77, 4.06, 30.79], [-6.32, 2.0, 29.31], [-7.77, 4.08, 27.79], [-6.27, 1.98, 26.48], [-10.69, 4.06, 36.5], [-9.23, 1.99, 35.26], [-10.69, 4.06, 33.68], [-9.24, 2.0, 32.28], [-10.66, 4.06, 30.81], [-9.22, 2.0, 29.31], [-10.69, 4.06, 27.87], [-9.27, 1.98, 26.48], [-1.93, 4.06, 36.5], [-0.47, 1.99, 35.26], [-1.93, 4.06, 33.68], [-0.47, 2.0, 32.28], [-1.93, 4.06, 30.82], [-0.46, 2.0, 29.44], [-1.93, 4.05, 27.89], [-0.48, 1.99, 26.64], [-4.85, 4.06, 36.5], [-3.39, 1.99, 35.26], [-4.85, 4.06, 33.68], [-3.39, 2.0, 32.28], [-4.88, 4.06, 30.81], [-3.4, 2.0, 29.44], [-4.85, 4.06, 27.86], [-3.37, 1.99, 26.63]], "relaxed_positions_A": [[-5.85, 2.24, 6.89], [-5.84, 0.47, 6.81], [-7.79, 2.51, 6.7], [-7.79, 0.08, 8.56], [-5.84, 2.51, 8.7], [-5.85, 2.23, 10.69], [-5.84, 0.46, 10.67], [-7.79, 2.55, 10.66], [-7.79, 0.02, 12.6], [-5.84, 2.54, 12.6], [-5.84, 2.23, 14.55], [-5.84, 0.44, 14.55], [-7.79, 2.54, 14.55], [-7.79, 0.02, 16.49], [-5.84, 2.54, 16.49], [-5.84, 2.23, 18.44], [-5.84, 0.44, 18.44], [-7.79, 2.54, 18.44], [-7.79, 4.13, 20.37], [-5.84, 2.55, 20.38], [-5.84, 2.22, 22.35], [-5.85, 0.45, 22.36], [-7.79, 2.55, 22.32], [-7.79, 4.08, 24.21], [-5.87, 2.6, 24.25], [-1.95, 2.24, 6.89], [-1.95, 0.47, 6.81], [-3.89, 2.51, 6.7], [-3.9, 0.08, 8.56], [-1.95, 2.51, 8.7], [-1.95, 2.23, 10.69], [-1.95, 0.46, 10.67], [-3.89, 2.55, 10.66], [-3.9, 0.02, 12.6], [-1.95, 2.54, 12.6], [-1.95, 2.23, 14.55], [-1.95, 0.44, 14.55], [-3.9, 2.54, 14.55], [-3.9, 0.02, 16.49], [-1.95, 2.54, 16.49], [-1.95, 2.23, 18.44], [-1.95, 0.44, 18.44], [-3.9, 2.54, 18.44], [-3.89, 4.13, 20.38], [-1.95, 2.56, 20.38], [-1.95, 2.22, 22.36], [-1.95, 0.44, 22.35], [-3.9, 2.55, 22.34], [-3.89, 3.99, 24.29], [-1.95, 2.59, 24.23], [-9.74, 2.24, 6.89], [-9.74, 0.47, 6.81], [-11.68, 2.51, 6.7], [-0.0, 0.08, 8.56], [-9.74, 2.51, 8.7], [-9.74, 2.23, 10.69], [-9.74, 0.46, 10.67], [-11.68, 2.55, 10.66], [0.0, 0.02, 12.6], [-9.74, 2.54, 12.6], [-9.74, 2.23, 14.55], [-9.74, 0.44, 14.55], [0.0, 2.54, 14.55], [0.0, 0.02, 16.49], [-9.74, 2.54, 16.49], [-9.74, 2.23, 18.44], [-9.74, 0.44, 18.44], [0.0, 2.54, 18.44], [-0.01, 4.13, 20.38], [-9.74, 2.55, 20.38], [-9.74, 2.22, 22.35], [-9.73, 0.45, 22.36], [-11.68, 2.55, 22.34], [-0.01, 3.99, 24.3], [-9.7, 2.6, 24.26], [-7.77, 4.03, 36.4], [-6.31, 1.96, 35.16], [-7.77, 4.03, 33.58], [-6.31, 1.97, 32.18], [-7.77, 4.03, 30.7], [-6.33, 1.97, 29.25], [-7.77, 4.05, 27.69], [-6.26, 1.96, 26.45], [-10.69, 4.03, 36.4], [-9.23, 1.96, 35.16], [-10.69, 4.03, 33.58], [-9.23, 1.97, 32.18], [-10.65, 4.03, 30.72], [-9.21, 1.97, 29.25], [-10.69, 4.03, 27.8], [-9.28, 1.96, 26.45], [-1.93, 4.03, 36.4], [-0.47, 1.96, 35.16], [-1.93, 4.03, 33.58], [-0.47, 1.97, 32.18], [-1.93, 4.03, 30.75], [-0.45, 1.96, 29.37], [-1.93, 4.01, 27.87], [-0.5, 1.95, 26.59], [-4.85, 4.03, 36.4], [-3.39, 1.96, 35.16], [-4.85, 4.03, 33.58], [-3.39, 1.97, 32.18], [-4.89, 4.03, 30.72], [-3.41, 1.96, 29.37], [-4.85, 4.03, 27.79], [-3.36, 1.95, 26.58]], "largest_force_eV_per_A": 0.024}, "run_times": ["structure search with the learned potential PET-MAD and D3 (107 atoms): 167 s on 16 vCPUs (AMD EPYC).", "r²SCAN+rVV10 potentials and edges of a bulk crystal in our DFT code (5 atoms): 4 s on 16 vCPUs (AMD EPYC).", "HSE06 band edges of a bulk crystal in our DFT code (5 atoms): 10 s on 16 vCPUs (AMD EPYC).", "r²SCAN+rVV10 relaxation of a slab in our DFT code, 5 runs (32 to 107 atoms): 33 to 659 s each on 16 vCPUs (AMD EPYC, Intel Xeon).", "r²SCAN+rVV10 single point of a slab in our DFT code, 5 runs (32 to 107 atoms): 44 to 476 s each on 16 vCPUs (AMD EPYC)."]}